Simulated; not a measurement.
{"property": "structure and energy of a dislocation's core", "host": "C", "host_structure": "diamond-cubic", "dislocation": "Lomer edge dislocation", "burgers_vector": "1/2⟨110⟩, 2.52 Å long", "line": "⟨110⟩", "glide_plane": "{001}", "form": "5/7 ring (rings as seen along the line)", "series": "The Lomer edge dislocation by host and by form, and the dislocations of diamond.", "cell": "A periodic cell of 280 atoms, 5.0 Å long along the line, has two straight dislocations of opposite sign. Each lies 12 Å from the nearest other, and the cell was strained to cancel its mean stress, except along the line.", "method": "Plane-wave PAW DFT, at 0 K, with no vibrations or spin–orbit coupling. Every run has a cutoff of 330 eV (the middle of its fade, and below the program's default for many elements) and Gaussian smearing of 0.01 eV. r²SCAN relaxed the structures, at its own lattice. The values in HSE06 and a dielectric-dependent r²SCAN hybrid (17.3% exact exchange, which is 1/ε∞ in r²SCAN) are single points on those. Each supercell's energy follows the DFT code's search for lower electronic states, magnetic ones included. Forces are under 0.005 eV/Å on a 1×1×2 k-mesh that is shifted by a quarter step. The final energies and bands are on Γ-centred meshes, of 1×1×6 in r²SCAN, and 1×1×4 in HSE06 and the dielectric-dependent r²SCAN hybrid.", "search": "Classical potentials, fitted to other crystals of this sort or to this one, relaxed 2848 starts from elasticity, some after heating. DFT relaxed 3 of their low or well-known forms. The learned potential PET-MAD then relaxed 320 random leaps from the lowest, and DFT relaxed none of its other forms. Only neutral cells of this period were tried.", "definition": "Energies are for each Å of one dislocation, as the mean of the two. The excess is over the same atoms in the perfect crystal, and depends on this cell. The core's energy is that less the array's anisotropic elastic energy, such that a lone dipole of width d along x has 2 E_core + 2 K ln(d/b). So it depends on the choice of b as the core's radius. The excess volume is the cell's over the crystal's for the same atoms, at the crystal's length along the line. Forms are compared by the core's energy, with r²SCAN's elastic energies in every method.", "known_errors": "This kind of calculation missed its check against measurements. Only 4 of 11 HSE06 level depths were within a factor of 1.5 (median error 61%), and those of partials in CdTe, ZnSe and GaN, which charge each other in these cells, were 680–850% too deep. r²SCAN matched 9 of 11 imaged forms, no better than guessing, missing AlN's edge and GaN's mixed core. Two spacings in CdTe were 1% and 11% too wide. Energies and bond lengths are unchecked. For the lowest forms of 12 partials and Lomer dislocations, a cell with 1.8 times the atoms changed the core's energy by 0.005 eV/Å (2%) on average, and the array's HSE06 gap by 0.05 eV (5%). Split and metallic cores can change several times as much. In 19 random cases, twice as many leaps from another seed found a lower form twice, by up to 0.015 eV/Å (4%), and once missed the first search's, by 0.07 eV/Å (12%). In 58 tests of r²SCAN, PBEsol and RPBE on small cells, these settings gave forces within 0.5% of those at 600 eV with the default cores.", "doubts": ["Some of these results are doubtful; see the notes after them."], "excess_energy_eV_per_ang": {"r²SCAN": 3.353, "HSE06": 3.447, "dielectric-dependent r²SCAN hybrid": 3.48}, "agreement": "They span 0.127 eV/Å, or 4% of their mean size.", "in_r²SCAN": {"core_energy_eV_per_ang": 0.483, "elastic_energy_eV_per_ang": 2.87, "prefactor_K_eV_per_ang": 1.904, "excess_volume_ang3_per_ang": 2.5, "crystal": {"lattice_ang": {"a": 3.56}, "stiffness_GPa": {"C11": 1115, "C12": 120, "C44": 589}}}, "forms": {"energy_over_r²SCAN's_lowest_form_eV_per_ang": {"5/7 ring (rings as seen along the line)": {"r²SCAN": 0.0, "HSE06": 0.0, "dielectric-dependent r²SCAN hybrid": 0.0}, "a bonding that a classical potential proposed, split or spread over 6 Å": {"r²SCAN": 0.456, "HSE06": 0.463, "dielectric-dependent r²SCAN hybrid": 0.474}, "another bonding, which relaxed from the start '6/8 ring', split or spread over 5 Å (rings as seen along the line)": {"r²SCAN": 1.729, "HSE06": 1.846, "dielectric-dependent r²SCAN hybrid": 1.798}}, "agreement": "No method puts another form more than 0.005 eV/Å below r²SCAN's lowest.", "caution": "Some of these results are doubtful; see the notes after them.", "notes_on_the_results": {"caution": ["The forms' two cores ended from 13 to 15 Å apart along x. The elastic term makes up for that only roughly: one 60° core of Si differed by 0.06 eV/Å (18%) between 17 and 21 Å."]}}, "Kohn_Sham_levels": {"about": "In eV above the perfect crystal's valence edge, as the potential at the atoms farthest from the cores places it, and at the mesh's k-points. Each lowest_empty_level includes any fall that r²SCAN finds on a mesh with 3×3 points across the line, which catches valleys away from Γ. They include the shifts from the array's strain. Where has_gap is false, bands overlap or are partly filled. bands has up to four filled and four empty ones that reach into the gap (in a magnetic cell each is one spin's), each as its lowest and highest level, its filling, and at its end nearest mid-gap its shares within 2.3 bonds of each core (where an even spread gives 0.11).", "r²SCAN": {"crystal's_gap": 4.38, "highest_filled_level": 0.05, "lowest_empty_level": 3.5, "has_gap": true}, "HSE06": {"crystal's_gap": 5.29, "highest_filled_level": 0.03, "lowest_empty_level": 4.49, "has_gap": true, "bands": [[4.49, 5.27, 0.0, 0.35, 0.34], [4.73, 5.27, 0.0, 0.35, 0.35], [4.8, 5.28, 0.0, 0.13, 0.13], [4.86, 5.28, 0.0, 0.12, 0.12]]}, "dielectric-dependent r²SCAN hybrid": {"crystal's_gap": 5.59, "highest_filled_level": 0.03, "lowest_empty_level": 4.74, "has_gap": true}}, "structure_in_r²SCAN": {"about": "z is along the line, and y normal to {001}. The atoms nearest to a core are given as element, x, y and z in Å from its middle, and Löwdin charge in e (less the cell's mean). Atoms count as bonded within 1.2 times the crystal's bond.", "cell_ang": [[12.61, -12.64, -1.26], [12.61, 12.64, 1.26], [0.0, 0.0, 5.03]], "one of the two cores": {"period_ang": 2.52, "in_5.03_ang_of_line": {"rings_of_3_4_5_or_7_atoms": {"5": 4, "7": 4}, "atoms_without_their_four_usual_neighbours": {}}, "shortest_and_longest_bonds_ang": {"C–C": [1.44, 1.79]}, "least_and_greatest_bond_angle_deg": [98, 129], "least_and_greatest_Voronoi_volume_percent_over_the_crystal's": [-14.0, 29.5], "atoms": ["C 0.00 -1.55 1.26 -0.02", "C 0.00 -1.55 3.78 -0.02", "C -0.80 1.37 2.52 -0.02", "C -0.80 1.37 0.00 -0.02", "C 0.80 1.37 0.00 -0.02", "C 0.80 1.37 2.52 -0.02", "C -1.55 -0.66 1.26 0.00", "C -1.55 -0.66 3.78 0.00", "C 1.56 -0.66 3.78 0.00", "C 1.56 -0.66 1.26 0.00", "C -1.72 0.21 2.52 0.01", "C -1.72 0.21 0.00 0.01", "C 1.73 0.21 0.00 0.01", "C 1.73 0.21 2.52 0.01", "C -1.08 2.20 3.78 0.01", "C -1.08 2.20 1.26 0.01", "C 1.09 2.20 1.26 0.01", "C 1.09 2.20 3.78 0.01", "C 0.00 -2.47 2.52 0.01", "C 0.00 -2.47 0.00 0.01"]}}, "notes_on_the_results": {"doubts": ["So whatever happens over about 5 Å from a core may owe more to the cell than to a lone dislocation."]}, "run_times": ["r²SCAN relaxations of a clean dipole's atoms and cell, in the DFT code (280 atoms): 176 s on 8 vCPUs (AMD EPYC).", "r²SCAN band edges of a clean dipole, in the DFT code, 2 runs (280 atoms): 13 to 18 s each on 16 vCPUs (AMD EPYC).", "r²SCAN band edges of a clean dipole, in the DFT code (280 atoms): 12 s on one H200.", "r²SCAN single point of a clean dipole, with a search for lower electronic states, in the DFT code (280 atoms): 103 s on 8 vCPUs (AMD EPYC).", "HSE06 single point of a clean dipole, with a search for lower electronic states, in the DFT code (280 atoms): 19 s on one H100.", "dielectric-dependent r²SCAN hybrid single point of a clean dipole, with a search for lower electronic states, in the DFT code (280 atoms): 23 s on one H200.", "a search for other forms of the cores, with the learned potential PET-MAD, 2 runs (280 atoms): 685 to 1,148 s each on 16 vCPUs (AMD EPYC).", "r²SCAN single point of the perfect supercell, with a search for lower electronic states, in the DFT code (280 atoms): 123 s on 8 vCPUs (AMD EPYC).", "HSE06 single point of the perfect supercell, with a search for lower electronic states, in the DFT code (280 atoms): 16 s on one H200.", "dielectric-dependent r²SCAN hybrid single point of the perfect supercell, with a search for lower electronic states, in the DFT code (280 atoms): 19 s on one H200."]}